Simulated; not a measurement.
{"series": "The size of Be on a site of C in crystals with a gap, at the charge 0", "what_changes": "the host", "about": "These values are gathered from the members' own records, and the series may have further members that aren't given here. A pair of members is compared in the methods that have both. The methods disagree on it if two put it in opposite orders, each by more than any stated margin, and it's otherwise too close to tell if one is within that margin. Signs are counted likewise. A percentage is null where the mean size is within the margin. Agreement between methods doesn't show that they're right.", "quantities": [{"quantity": "the relaxation volume, in Å³", "methods_and_checks": ["Plane-wave PAW DFT, from supercells' stresses, with each method on its own lattice. Against measurements, and as a share of their mean size, HSE06 missed the volumes of 12 dopants in Si, Ge, GaAs and diamond by 20% on average, the pressure shifts of 16 levels in Si, Ge, GaAs and InP by 19%, and the traceless dipoles of 6 defects in Si and diamond by 26%, with every clear sign right. Most of those levels' shifts are largely the band's own. No other host was checked, and so no oxide or nitride."], "members": [{"member": "4H-SiC", "note": "The search met a lower arrangement of the same atoms, as another defect or with the host rebuilt, so this one is only metastable.", "HSE06": 9.2, "DD-r²SCAN": 9.3, "r²SCAN": 9.4}, {"member": "diamond", "HSE06": 4.3, "DD-r²SCAN": 4.3, "r²SCAN": 4.3}], "agreement": {"margin": 0.7, "all methods": {"on_each_member's_sign": {"agree": 2, "disagree": 0}, "on_each_pair's_order": {"agree": 1, "disagree": 0}}, "DD-r²SCAN against HSE06": {"on_each_member's_sign": {"agree": 2, "disagree": 0}, "on_each_pair's_order": {"agree": 1, "disagree": 0}, "mean_difference": 0.05, "mean_absolute_difference_as_percent_of_the_mean_size": 0.7, "mean_absolute_difference_in_changes_between_members_as_percent_of_their_mean_size": 2.0}, "r²SCAN against HSE06": {"on_each_member's_sign": {"agree": 2, "disagree": 0}, "on_each_pair's_order": {"agree": 1, "disagree": 0}, "mean_difference": 0.1, "mean_absolute_difference_as_percent_of_the_mean_size": 1.5, "mean_absolute_difference_in_changes_between_members_as_percent_of_their_mean_size": 4.1}}}]}